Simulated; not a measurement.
{"series": "Single impacts of an atom at 50 eV on Si(100)-(2×1), with one Cl on each dimer atom, along the normal, aimed at point 1 of an evenly scattered sequence", "what_changes": "the projectile", "about": "These values are gathered from the members' own records, and the series may have further members that aren't given here. A pair of members is compared in the methods that have both. The methods disagree on it if two put it in opposite orders, each by more than any stated margin, and it's otherwise too close to tell if one is within that margin. Signs are counted likewise. A percentage is null where the mean size is within the margin. Agreement between methods doesn't show that they're right.", "quantities": [{"quantity": "the share of its energy that the projectile takes away, in %", "methods_and_checks": ["Each value is from one trajectory of a neutral atom into a slab at rest, by Born–Oppenheimer dynamics in VASP in the functional that is named. It hasn't been checked against measurements. The periodic cells are small, which can change what leaves and the damage. Such cells were tested against much larger ones with Ar, on a learned potential. Where either cell lost an atom off its top, both lost as many in about 70%. The counts of broken bonds differed by 28% of their mean. Bonds are judged by distance."], "members": [{"member": "Ar", "note": "In r²SCAN: The Ar hasn't left by the end, when it's 3.3 Å beneath the host's top, with 0.0 eV of kinetic energy. Knocked out through the back: Si. The impact reaches the slab's back, so the slab wasn't relaxed. Its own record lists a doubt.", "r²SCAN": 0.0}, {"member": "Kr", "note": "In r²SCAN: The Kr is reflected, and keeps 2.04 eV (4.1% of its energy). Knocked out through the back: Si. The impact reaches the slab's back, so the slab wasn't relaxed. Its own record lists a doubt.", "r²SCAN": 4.1}, {"member": "Xe", "note": "In r²SCAN: The Xe hasn't left by the end, when it's 7.4 Å beneath the host's top, with 0.4 eV of kinetic energy. Knocked out through the back: Si. The impact reaches the slab's back, so the slab wasn't relaxed. Its own record lists a doubt."}]}, {"quantity": "the projectile's greatest depth beneath the host's highest atom, in Å", "methods_and_checks": ["Each value is from one trajectory of a neutral atom into a slab at rest, by Born–Oppenheimer dynamics in VASP in the functional that is named. It hasn't been checked against measurements."], "members": [{"member": "Ar", "note": "Its own record lists a doubt.", "r²SCAN": 3.83}, {"member": "Kr", "note": "Its own record lists a doubt.", "r²SCAN": 5.6}, {"member": "Xe", "note": "Its own record lists a doubt.", "r²SCAN": 7.43}]}, {"quantity": "the greatest kinetic energy of any of the slab's atoms, in eV", "methods_and_checks": ["Each value is from one trajectory of a neutral atom into a slab at rest, by Born–Oppenheimer dynamics in VASP in the functional that is named. It hasn't been checked against measurements."], "members": [{"member": "Ar", "note": "Its own record lists a doubt.", "r²SCAN": 36.35}, {"member": "Kr", "note": "Its own record lists a doubt.", "r²SCAN": 25.8}, {"member": "Xe", "note": "Its own record lists a doubt.", "r²SCAN": 17.06}]}, {"quantity": "the potential energy at the step with the greatest force on the projectile, in eV", "methods_and_checks": ["Single points in VASP on structures from one r²SCAN trajectory for each member, counted from the slab at rest and the projectile far away. All the methods share those structures, and what an impact leaves is partly chance, so their agreement doesn't make a jump between members a trend. No such energy has been checked against a measurement."], "members": [{"member": "Ar", "note": "Its own record lists a doubt.", "r²SCAN": 24.5, "r²SCAN+rVV10": 24.32, "PBEsol": 23.48, "RPBE": 25.09}, {"member": "Kr", "note": "Its own record lists a doubt.", "r²SCAN": 17.97, "r²SCAN+rVV10": 17.73, "PBEsol": 16.86, "RPBE": 18.58}, {"member": "Xe", "note": "Its own record lists a doubt.", "r²SCAN": 15.97, "r²SCAN+rVV10": 15.62, "PBEsol": 14.58, "RPBE": 16.62, "HSE06": 15.99}], "agreement": {"margin": 0.2, "all methods": {"on_each_member's_sign": {"agree": 3, "disagree": 0}, "on_each_pair's_order": {"agree": 3, "disagree": 0}}, "r²SCAN+rVV10 against r²SCAN": {"on_each_member's_sign": {"agree": 3, "disagree": 0}, "on_each_pair's_order": {"agree": 3, "disagree": 0}, "mean_difference": -0.257, "mean_absolute_difference_as_percent_of_the_mean_size": 1.3, "mean_absolute_difference_in_changes_between_members_as_percent_of_their_mean_size": 2.0}, "PBEsol against r²SCAN": {"on_each_member's_sign": {"agree": 3, "disagree": 0}, "on_each_pair's_order": {"agree": 3, "disagree": 0}, "mean_difference": -1.17, "mean_absolute_difference_as_percent_of_the_mean_size": 6.0, "mean_absolute_difference_in_changes_between_members_as_percent_of_their_mean_size": 4.3}, "RPBE against r²SCAN": {"on_each_member's_sign": {"agree": 3, "disagree": 0}, "on_each_pair's_order": {"agree": 3, "disagree": 0}, "mean_difference": 0.617, "mean_absolute_difference_as_percent_of_the_mean_size": 3.2, "mean_absolute_difference_in_changes_between_members_as_percent_of_their_mean_size": 0.7}}}]}